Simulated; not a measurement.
{"material": "Pnma IrSi(010) on P6₃/mmc MoS₂(0001)", "family": "metals on semiconductors and insulators", "design": {"substrate": "MoS2", "film": "IrSi", "fit": 1}, "method": "One abrupt interface between two stoichiometric slabs in vacuum, at 0 K, with the film strained to the substrate. Indices are on the axes of each space group's standard setting. Each crystal was relaxed beforehand in r²SCAN+rVV10 in VASP. The learned potential PET-MAD ranked its faces and endings, and with D3 chose the arrangement, and but for magnetic metals and some other magnets set the film's thinning and inner displacements and each slab's far face, which DFT holds as they are. r²SCAN+rVV10 in our DFT code (PAW, 480 eV, dipole correction) relaxed up to 6 Å on each side of the interface, and the same atoms of each slab alone, for up to three pairs of endings. The values are those of the pair with the highest work of separation less the cost of its two cuts, which is the potential's less what the bare slabs gain in DFT. Band edges are those of the unstrained bulk crystals in HSE06, plus any spin–orbit shift from r²SCAN in VASP, lined up by the atoms' potentials in each slab's middle, and followed to the interface along any field there.", "check_against_measurements": {"summary": "The barriers were compared with published measurements on 249 pairs, whatever face was measured and with a pair's two barriers related by its measured gap, and were 0.45 eV off for electrons and 0.53 for holes (root mean square), with the largest misses on wide gaps. Their differences between two substrates under one metal beat predicting none, though for electrons only narrowly without the gaps of over 5 eV, but those between two metals on one substrate didn't: they were 0.44 eV off against 0.38, though 70% of those measured at 0.2 eV or more had the right sign. The works were compared with those of 62 pairs, mostly from liquid drops on ceramics or glass and then raised by 28% (the median by which the solid metals' calculated surface energies exceed their liquids' measured surface tensions), and were 0.76 J/m² too high on average, most of all on nitrides, SiC and diamond, and their differences were worse than predicting none (1.04 against 0.54 J/m²). The dipole is unchecked. Where two metals' barriers were calculated to differ by 0.65 eV or more, the measured difference was typically a third of that, so a ranking of metals is the calculation's, and may not hold in real contacts. The 25 electron barriers that were calculated at 0.6 eV or less, with 1.5 eV or more for holes, were 0.5 eV too low on average. About a fifth of the library was added after this comparison: most of its magnets, ordered alloys and semimetals, every crystal of over 24 atoms, and those with Pr, Nd or a noble gas. Eleven electron barriers with those metals, seven of them Cr's, were then 0.77 eV off, or 0.43 without Cr on BN, which was 2.2 eV too low. Three more were stopped unfinished.", "properties": {"electron barrier": {"bar": "missed, with an error in a change of substrate of 0.63 eV, against a bar of 0.40 and 1.31 for predicting no change", "least_change_taken_as_resolved": "0.65 eV"}, "hole barrier": {"bar": "missed, with an error in a change of substrate of 0.80 eV, against a bar of 0.40 and 1.71 for predicting no change", "least_change_taken_as_resolved": "0.8 eV"}}, "failed": {"a barrier's change between two metals on one substrate": "an error of 0.44 eV, against a bar of 0.40 and 0.38 for predicting no change", "work of separation": "an error in a change of 1.04 J/m², against a bar of 0.45 and 0.54 for predicting no change"}}, "known_limit": "Against measurements of liquid metals on crystals with a gap, this method's works of separation did worse than predicting no change. They are those of ideal, clean faces, and can be many times the measured ones, above all on diamond, SiC and nitrides.", "warnings": ["Nothing tests how far the two crystals would react in time, or whether this interface could be grown. Other faces, endings or oxygen contents can give very different values."], "substrate": {"formula": "MoS2", "space_group": "P6_3/mmc", "lattice_lengths_A": [3.175, 3.175, 12.402], "face": "(0001)", "cells_in_the_ending": 1, "outer_planes_before_relaxing": "S, Mo at 1.6 Å", "on_the_relaxed_bare_face": "each element's outermost atom lies at a depth of 0.0 Å for S and 1.6 Å for Mo", "hse06_gap_eV": 1.45, "r2scan_rvv10_gap_without_spin_orbit_coupling_eV": 1.01, "spin_orbit_coupling_included": true, "bare_ionisation_energy_eV": 5.73, "bare_electron_affinity_eV": 4.29}, "film": {"formula": "IrSi", "space_group": "Pnma", "lattice_lengths_A": [5.529, 3.248, 6.244], "face": "(010)", "cells_in_the_ending": 1, "outer_planes_before_relaxing": "Ir₂Si₂, Ir₂Si₂ at 1.6 Å", "on_the_relaxed_bare_face": "each element's outermost atom lies at a depth of 0.0 Å for Si and 0.2 Å for Ir", "note": "The lattice lengths are the unstrained crystal's, and the bare levels the strained film's.", "bare_work_function_eV": 4.99}, "fit": "1 cell of IrSi(010) on 4 of MoS₂(0001), with [100] along [1-100], in 34.9 Å² and 80 atoms; the film is strained by +1.7% and −0.5% in the plane and −0.8% along its normal", "values": {"electron_barrier_eV": 0.55, "hole_barrier_eV": 0.89, "work_of_separation_J_per_m2": 1.46, "shortest_distance_across_A": 2.3, "interface_dipole_eV": 0.15}, "standard_errors": {}, "definitions": {"electron_barrier_eV": "The substrate's conduction edge less the Fermi level.", "hole_barrier_eV": "The Fermi level less the substrate's valence edge.", "work_of_separation_J_per_m2": "The energy to part the interface into two relaxed slabs, with the film still strained.", "shortest_distance_across_A": "The shortest distance between an atom of the substrate and one of the film.", "interface_dipole_eV": "How far joining raises the film's levels against the substrate's, from where a common vacuum level puts them."}, "search": ["the learned potential PET-MAD, with D3's dispersion, relaxed 32 placings, and has a work of separation of 1.73 J/m² for this one", "MoS₂ ends, before relaxing and in one cell of its face, in S, Mo at 1.6 Å", "IrSi ends, before relaxing and in one cell of its face, in Ir₂Si₂, Ir₂Si₂ at 1.6 Å"], "other_endings": [], "bonding": "shortest distance across 2.30 Å (Ir–S, the film's atom first); contacts within 1.17 times their covalent radii and 0.7 Å of both atoms' shortest: Ir–S 5.7 per nm² at 2.30 Å, Si–S 5.7 per nm² at 2.32 Å", "structure": {"cell_A": [[0.0, 5.499, 0.0], [-6.35, 0.0, 0.0], [0.0, 0.0, 48.0]], "symbols": "S Mo S S Mo S S Mo S S Mo S S Mo S S Mo S S Mo S S Mo S S Mo S S Mo S S Mo S S Mo S S Mo S S Mo S S Mo S S Mo S Ir Ir Si Si Ir Ir Si Si Ir Ir Si Si Ir Ir Si Si Ir Ir Si Si Ir Ir Si Si Ir Ir Si Si Ir Ir Si Si", "substrate_atoms": 48, "positions_from_the_learned_potential_A": [[-1.59, 0.92, 6.63], [-3.18, 1.83, 8.18], [-1.59, 0.92, 9.74], [-3.17, 1.83, 12.79], [-1.59, 0.92, 14.34], [-3.17, 1.83, 15.9], [-1.59, 0.92, 18.99], [-3.17, 1.83, 20.55], [-1.59, 0.92, 22.1], [-3.19, 1.84, 25.06], [-1.57, 0.91, 26.6], [-3.17, 1.79, 28.15], [-3.18, 3.67, 6.63], [-4.76, 4.58, 8.18], [-3.18, 3.67, 9.74], [-4.76, 4.58, 12.79], [-3.17, 3.67, 14.34], [-4.76, 4.58, 15.9], [-3.17, 3.67, 18.99], [-4.76, 4.58, 20.55], [-3.17, 3.67, 22.1], [-4.73, 4.59, 25.07], [-3.13, 3.67, 26.63], [-4.76, 4.54, 28.15], [-4.76, 0.92, 6.63], [-0.0, 1.83, 8.18], [-4.76, 0.92, 9.74], [-0.0, 1.83, 12.79], [-4.76, 0.92, 14.34], [-0.0, 1.83, 15.9], [-4.76, 0.92, 18.99], [-0.0, 1.83, 20.55], [-4.76, 0.92, 22.1], [-6.34, 1.83, 25.04], [-4.8, 0.93, 26.63], [-0.04, 1.88, 28.18], [-0.0, 3.67, 6.63], [-1.59, 4.58, 8.18], [-0.0, 3.67, 9.74], [-1.59, 4.58, 12.79], [-0.0, 3.67, 14.34], [-1.59, 4.58, 15.9], [-0.0, 3.67, 18.99], [-1.59, 4.58, 20.55], [-0.0, 3.67, 22.1], [-1.59, 4.58, 25.04], [-0.01, 3.66, 26.6], [-1.54, 4.63, 28.18], [-3.68, 5.16, 41.19], [-4.25, 2.41, 41.19], [-5.78, 0.62, 41.37], [-2.14, 3.37, 41.37], [-1.03, 5.11, 39.96], [-0.55, 2.36, 39.97], [-5.19, 4.08, 39.83], [-2.73, 1.33, 39.83], [-3.67, 5.09, 38.2], [-4.26, 2.34, 38.2], [-5.98, 0.61, 38.24], [-1.95, 3.36, 38.25], [-1.06, 5.1, 36.63], [-0.52, 2.36, 36.63], [-5.15, 4.08, 36.63], [-2.76, 1.33, 36.63], [-3.68, 5.07, 35.04], [-4.24, 2.32, 35.05], [-5.96, 0.6, 35.02], [-1.97, 3.34, 35.02], [-1.09, 5.07, 33.38], [-0.48, 2.32, 33.38], [-5.15, 4.07, 33.45], [-2.78, 1.31, 33.45], [-3.72, 5.1, 31.79], [-4.2, 2.35, 31.79], [-5.89, 0.59, 31.84], [-2.03, 3.34, 31.84], [-1.13, 4.98, 30.43], [-0.44, 2.23, 30.43], [-5.25, 4.08, 30.35], [-2.67, 1.33, 30.35]], "relaxed_positions_A": [[-1.59, 0.92, 6.63], [-3.18, 1.83, 8.18], [-1.59, 0.92, 9.74], [-3.17, 1.83, 12.79], [-1.59, 0.92, 14.34], [-3.17, 1.83, 15.9], [-1.59, 0.92, 18.99], [-3.17, 1.83, 20.55], [-1.59, 0.92, 22.1], [-3.2, 1.83, 25.2], [-1.56, 0.91, 26.71], [-3.16, 1.78, 28.28], [-3.18, 3.67, 6.63], [-4.76, 4.58, 8.18], [-3.18, 3.67, 9.74], [-4.76, 4.58, 12.79], [-3.17, 3.67, 14.34], [-4.76, 4.58, 15.9], [-3.17, 3.67, 18.99], [-4.76, 4.58, 20.55], [-3.17, 3.67, 22.1], [-4.74, 4.58, 25.2], [-3.13, 3.67, 26.75], [-4.78, 4.53, 28.28], [-4.76, 0.92, 6.63], [-0.0, 1.83, 8.18], [-4.76, 0.92, 9.74], [0.0, 1.83, 12.79], [-4.76, 0.92, 14.34], [0.0, 1.83, 15.9], [-4.76, 0.92, 18.99], [0.0, 1.83, 20.55], [-4.76, 0.92, 22.1], [-6.34, 1.83, 25.15], [-4.81, 0.92, 26.75], [-0.06, 1.88, 28.32], [-0.0, 3.67, 6.63], [-1.59, 4.58, 8.18], [-0.0, 3.67, 9.74], [-1.59, 4.58, 12.79], [0.0, 3.67, 14.34], [-1.59, 4.58, 15.9], [0.0, 3.67, 18.99], [-1.59, 4.58, 20.55], [0.0, 3.67, 22.1], [-1.6, 4.58, 25.15], [-0.03, 3.66, 26.71], [-1.53, 4.63, 28.32], [-3.68, 5.17, 41.36], [-4.26, 2.42, 41.36], [-5.79, 0.63, 41.54], [-2.15, 3.38, 41.55], [-1.03, 5.12, 40.14], [-0.56, 2.37, 40.14], [-5.2, 4.1, 40.0], [-2.74, 1.35, 40.0], [-3.67, 5.11, 38.37], [-4.26, 2.35, 38.37], [-5.99, 0.63, 38.41], [-1.96, 3.38, 38.42], [-1.07, 5.11, 36.8], [-0.53, 2.38, 36.8], [-5.15, 4.09, 36.8], [-2.77, 1.35, 36.81], [-3.68, 5.08, 35.22], [-4.26, 2.33, 35.23], [-5.97, 0.6, 35.18], [-1.97, 3.35, 35.17], [-1.09, 5.08, 33.53], [-0.5, 2.33, 33.53], [-5.16, 4.09, 33.62], [-2.78, 1.34, 33.62], [-3.72, 5.12, 31.95], [-4.22, 2.37, 31.95], [-5.9, 0.6, 31.98], [-2.04, 3.35, 31.98], [-1.14, 4.99, 30.56], [-0.45, 2.25, 30.56], [-5.26, 4.09, 30.51], [-2.68, 1.34, 30.51]], "largest_force_eV_per_A": 0.015}, "run_times": ["structure search with the learned potential PET-MAD and D3 (80 atoms): 151 s on 16 vCPUs (AMD EPYC).", "r²SCAN+rVV10 potentials and edges of a bulk crystal in our DFT code (6 atoms): 5 s on 16 vCPUs (Intel Xeon).", "HSE06 band edges of a bulk crystal in our DFT code (6 atoms): 6 s on 16 vCPUs (AMD EPYC).", "r²SCAN+rVV10 relaxation of a slab in our DFT code, 3 runs (32 to 80 atoms): 38 to 767 s each on 16 vCPUs (Intel Xeon).", "r²SCAN+rVV10 single point of a slab in our DFT code, 3 runs (32 to 80 atoms): 62 to 143 s each on 16 vCPUs (Intel Xeon)."]}